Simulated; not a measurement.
{"series": "Adsorption of the chlorosilanes on bare monoclinic HfO₂(-111)", "what_changes": "the number of Cl", "about": "These values are gathered from the members' own records, and the series may have further members that aren't given here. A pair of members is compared in the methods that have both. The methods disagree on it if two put it in opposite orders, each by more than any stated margin, and it's otherwise too close to tell if one is within that margin. Signs are counted likewise. A percentage is null where the mean size is within the margin. Agreement between methods doesn't show that they're right.", "quantities": [{"quantity": "adsorption energy, in eV", "methods_and_checks": ["Plane-wave PAW DFT, with one adsorbate in a periodic slab's cell. A learned potential proposed the poses, r²SCAN+rVV10 relaxed the best, and the other functionals took its lowest structure, which they relaxed again on metals and left as it was elsewhere, so another form may be lower in them. Each value is for the lowest structure found in which the adsorbate stays whole, counted from the clean slab and the free adsorbate, and is negative for binding. A member that reacted in every start, or in effect in its lowest structure, is missing. Reactions weren't searched for and no barrier was calculated, so a member with no remark on a lower product may be only metastable too. Members can also differ in their cell, as each one's coverage shows, and unlike surfaces in their slab's thickness and in how fully they're ended."], "members": [{"member": "SiH4", "note": "0.8 per nm²; Si bonded to the surface's O at 1.73 Å; the search also met a lower product of a reaction, at -0.92 eV in r²SCAN+rVV10; its class is unchecked against measurements", "r²SCAN+rVV10": -0.8, "rev-vdW-DF2": -0.51, "RPBE-D3": -0.36, "HSE06-D3": -0.94, "ωB97M-V": -0.79}, {"member": "SiH3Cl", "note": "0.8 per nm²; Cl bonded to the surface's Hf at 2.55 Å, with 1 Si–Cl bond much stretched; the search also met a lower product of a reaction, at -2.39 eV in r²SCAN+rVV10; its class is unchecked against measurements; its own record has a doubt", "r²SCAN+rVV10": -1.75, "rev-vdW-DF2": -1.33, "RPBE-D3": -1.04, "HSE06-D3": -1.93, "ωB97M-V": -1.74}, {"member": "SiCl4", "note": "0.8 per nm²; Cl bonded to the surface's Hf at 2.66 Å; the search also met a lower product of a reaction, at -2.96 eV in r²SCAN+rVV10; its class is unchecked against measurements", "r²SCAN+rVV10": -1.8, "rev-vdW-DF2": -1.46, "RPBE-D3": -1.17, "HSE06-D3": -2.06, "ωB97M-V": -1.92}], "agreement": {"margin": 0.05, "all methods": {"on_each_member's_sign": {"agree": 3, "disagree": 0}, "on_each_pair's_order": {"agree": 2, "disagree": 0, "too_close_to_tell": 1}}, "rev-vdW-DF2 against r²SCAN+rVV10": {"on_each_member's_sign": {"agree": 3, "disagree": 0}, "on_each_pair's_order": {"agree": 2, "disagree": 0, "too_close_to_tell": 1}, "mean_difference": 0.35, "mean_absolute_difference_as_percent_of_the_mean_size": 24.1, "mean_absolute_difference_in_changes_between_members_as_percent_of_their_mean_size": 13.0}, "RPBE-D3 against r²SCAN+rVV10": {"on_each_member's_sign": {"agree": 3, "disagree": 0}, "on_each_pair's_order": {"agree": 2, "disagree": 0, "too_close_to_tell": 1}, "mean_difference": 0.593, "mean_absolute_difference_as_percent_of_the_mean_size": 40.9, "mean_absolute_difference_in_changes_between_members_as_percent_of_their_mean_size": 27.0}, "HSE06-D3 against r²SCAN+rVV10": {"on_each_member's_sign": {"agree": 3, "disagree": 0}, "on_each_pair's_order": {"agree": 2, "disagree": 0, "too_close_to_tell": 1}, "mean_difference": -0.193, "mean_absolute_difference_as_percent_of_the_mean_size": 13.3, "mean_absolute_difference_in_changes_between_members_as_percent_of_their_mean_size": 12.0}, "ωB97M-V against r²SCAN+rVV10": {"on_each_member's_sign": {"agree": 3, "disagree": 0}, "on_each_pair's_order": {"agree": 2, "disagree": 0, "too_close_to_tell": 1}, "mean_difference": -0.0333, "mean_absolute_difference_as_percent_of_the_mean_size": 3.2, "mean_absolute_difference_in_changes_between_members_as_percent_of_their_mean_size": 13.0}}}]}